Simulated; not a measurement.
{"formula": "Sc2PtIn8", "space_group": "P4/mmm", "property": "Bader charges", "method": {"name": "r²SCAN, with Bader's analysis of the density", "program": "our DFT code", "known_error": "In our tests on over 100 crystals, our DFT code's and VASP's mean charges of an element differed by 0.01 e in the median, and by about 0.3 e at most, in perchlorates, where our DFT code's match a calculation with all the electrons."}, "notes": ["Sites are numbered by element in the order of the structure's list, and are given only where an element's atoms differ by 0.05 e or more.", "A Bader charge is not an oxidation state: in a salt it's usually smaller, and in an alloy it also counts how the atoms share the space.", "Our own script averages the atoms' charges, and gives any maximum of the density on a bond between two like atoms of a non-metal or metalloid to those atoms.", "Electrons between the atoms, as in an electride, count as an atom's unless the density has a maximum there.", "The values leave out spin–orbit coupling."], "values": {"mean_charges_e": {"Sc": 1.38, "Pt": -1.32, "In": -0.18}, "charges_of_unlike_sites_e": {"In1": -0.48, "In2": -0.44, "In3": 0.1}, "mean_basin_volumes_Å3": {"Sc": 13.3, "Pt": 24.5, "In": 24.5}}, "structure": {"cell": {"a": 4.578, "c": 11.799}, "sites": [["Sc", "2g", 0, 0, 0.3151], ["Pt", "1a", 0, 0, 0], ["In", "2e", 0, 0.5, 0.5], ["In", "2h", 0.5, 0.5, 0.3112], ["In", "4i", 0, 0.5, 0.1311]], "relaxed_in": "r²SCAN", "starting_structure": "a guess, made by putting other elements into a known structure and scaling its cell"}, "ground_state": {"method": "r²SCAN", "program": "our DFT code", "energy_above_hull_meV_per_atom": 17, "magnetic_order": "none"}, "run_times": {"this_property": ["Our DFT code, r²SCAN single point with Bader charges (11 atoms, 384 k-points): 36 s on 4 vCPUs (AMD EPYC)."]}}